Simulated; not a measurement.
{"series": "Ordered monolayers: R = 11-aminoundecyl; bare Au(111); 4.58 molecules per nm²", "what_changes": "the head", "about": "These values are gathered from the members' own records, and the series may have further members that aren't given here. A pair of members is compared in the methods that have both. The methods disagree on it if two put it in opposite orders, each by more than any stated margin, and it's otherwise too close to tell if one is within that margin. Signs are counted likewise. A percentage is null where the mean size is within the margin. Agreement between methods doesn't show that they're right.", "quantities": [{"quantity": "the energy of the equation, per molecule, in eV", "methods_and_checks": ["Plane-wave PAW DFT in VASP 6.6.1, at 0 K with no vibrations. rev-vdW-DF2 relaxed the structures, and r²SCAN+rVV10, optB88-vdW and BEEF-vdW are single points on those. These calculations missed our marks against measured monolayers, as their changes of work function are off by 69 to 87%, mostly too negative, and their energies are unchecked. A second, harder search of 55 random layers found a packing over 0.1 eV lower for 3 of them, by up to 0.3 eV (16%). It moved their changes of work function, which depend strongly on the packing, by about 0.14 eV (12%) on average, and by up to 1.6 eV."], "members": [{"member": "R–COOH → RCOO* + ½ H₂", "rev-vdW-DF2": -0.69, "r²SCAN+rVV10": -0.78, "optB88-vdW": -1.18, "BEEF-vdW": -0.26}, {"member": "R–PO(OH)₂ → RPO₃H* + ½ H₂", "rev-vdW-DF2": -1.4, "r²SCAN+rVV10": -1.59, "optB88-vdW": -1.92, "BEEF-vdW": -0.7}, {"member": "R–SH → RS* + ½ H₂", "rev-vdW-DF2": -1.54, "r²SCAN+rVV10": -1.62, "optB88-vdW": -1.91, "BEEF-vdW": -0.86}], "agreement": {"margin": 0.1, "all methods": {"on_each_member's_sign": {"agree": 3, "disagree": 0}, "on_each_pair's_order": {"agree": 2, "disagree": 0, "too_close_to_tell": 1}}, "r²SCAN+rVV10 against rev-vdW-DF2": {"on_each_member's_sign": {"agree": 3, "disagree": 0}, "on_each_pair's_order": {"agree": 2, "disagree": 0, "too_close_to_tell": 1}, "mean_difference": -0.12, "mean_absolute_difference_as_percent_of_the_mean_size": 9.9, "mean_absolute_difference_in_changes_between_members_as_percent_of_their_mean_size": 12.9}, "optB88-vdW against rev-vdW-DF2": {"on_each_member's_sign": {"agree": 3, "disagree": 0}, "on_each_pair's_order": {"agree": 2, "disagree": 0, "too_close_to_tell": 1}, "mean_difference": -0.46, "mean_absolute_difference_as_percent_of_the_mean_size": 38.0, "mean_absolute_difference_in_changes_between_members_as_percent_of_their_mean_size": 17.6}, "BEEF-vdW against rev-vdW-DF2": {"on_each_member's_sign": {"agree": 3, "disagree": 0}, "on_each_pair's_order": {"agree": 3, "disagree": 0}, "mean_difference": 0.603, "mean_absolute_difference_as_percent_of_the_mean_size": 49.9, "mean_absolute_difference_in_changes_between_members_as_percent_of_their_mean_size": 31.8}}}, {"quantity": "the change of work function, in eV", "methods_and_checks": ["Plane-wave PAW DFT in VASP 6.6.1, at 0 K with no vibrations. rev-vdW-DF2 relaxed the structures, and r²SCAN+rVV10, optB88-vdW and BEEF-vdW are single points on those. These calculations missed our marks against measured monolayers, as their changes of work function are off by 69 to 87%, mostly too negative, and their energies are unchecked. A second, harder search of 55 random layers found a packing over 0.1 eV lower for 3 of them, by up to 0.3 eV (16%). It moved their changes of work function, which depend strongly on the packing, by about 0.14 eV (12%) on average, and by up to 1.6 eV."], "members": [{"member": "R–COOH → RCOO* + ½ H₂", "rev-vdW-DF2": -0.88, "r²SCAN+rVV10": -0.73, "optB88-vdW": -0.81, "BEEF-vdW": -0.59}, {"member": "R–PO(OH)₂ → RPO₃H* + ½ H₂", "rev-vdW-DF2": -1.14, "r²SCAN+rVV10": -0.98, "optB88-vdW": -1.09, "BEEF-vdW": -0.87}, {"member": "R–SH → RS* + ½ H₂", "rev-vdW-DF2": -1.97, "r²SCAN+rVV10": -1.89, "optB88-vdW": -1.93, "BEEF-vdW": -1.72}], "agreement": {"margin": 0.3, "all methods": {"on_each_member's_sign": {"agree": 3, "disagree": 0}, "on_each_pair's_order": {"agree": 2, "disagree": 0, "too_close_to_tell": 1}}, "r²SCAN+rVV10 against rev-vdW-DF2": {"on_each_member's_sign": {"agree": 3, "disagree": 0}, "on_each_pair's_order": {"agree": 2, "disagree": 0, "too_close_to_tell": 1}, "mean_difference": 0.13, "mean_absolute_difference_as_percent_of_the_mean_size": 9.8, "mean_absolute_difference_in_changes_between_members_as_percent_of_their_mean_size": 7.3}, "optB88-vdW against rev-vdW-DF2": {"on_each_member's_sign": {"agree": 3, "disagree": 0}, "on_each_pair's_order": {"agree": 2, "disagree": 0, "too_close_to_tell": 1}, "mean_difference": 0.0533, "mean_absolute_difference_as_percent_of_the_mean_size": 4.0, "mean_absolute_difference_in_changes_between_members_as_percent_of_their_mean_size": 2.8}, "BEEF-vdW against rev-vdW-DF2": {"on_each_member's_sign": {"agree": 3, "disagree": 0}, "on_each_pair's_order": {"agree": 2, "disagree": 0, "too_close_to_tell": 1}, "mean_difference": 0.27, "mean_absolute_difference_as_percent_of_the_mean_size": 20.3, "mean_absolute_difference_in_changes_between_members_as_percent_of_their_mean_size": 3.7}}}]}